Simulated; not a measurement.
{"material": "P2₁/c Ag₂SiS₃(001) on Pa-3 RuTe₂(100)", "family": "junctions of semiconductors and insulators", "design": {"substrate": "RuTe2", "film": "Ag2SiS3", "fit": 1}, "method": "One abrupt interface between two stoichiometric slabs in vacuum, at 0 K, with the film strained to the substrate. Indices are on the axes of each space group's standard setting. Each crystal was relaxed beforehand in r²SCAN+rVV10 in VASP. The learned potential PET-MAD ranked its faces and endings, and with D3 chose the arrangement, and but for magnetic metals and some other magnets set the film's thinning and inner displacements and each slab's far face, which DFT holds as they are. r²SCAN+rVV10 in our DFT code (PAW, 480 eV, dipole correction) relaxed up to 6 Å on each side of the interface, and the same atoms of each slab alone, for up to three pairs of endings. The values are those of the pair with the highest work of separation less the cost of its two cuts, which is the potential's less what the bare slabs gain in DFT. Band edges are those of the unstrained bulk crystals in HSE06, plus any spin–orbit shift from r²SCAN in VASP, lined up by the atoms' potentials in each slab's middle, and followed to the interface along any field there.", "check_against_measurements": {"summary": "The valence offsets were compared with published measurements on 103 pairs, whatever face was measured, and the conduction offsets on 40, many of them derived from measured gaps. They were 0.91 and 0.93 eV off (root mean square). Half of the valence offsets were within 0.38 eV, but 19 missed by over 1 eV, and the worst by 3.9 eV. Sorted afterwards, those with a face that is said to be made neutral by a partly filled plane, or with a warning of a field, did no better than predicting no change, and those with a gap of over 6 eV were about 1.2 eV off. The work and the dipole are unchecked. About a fifth of the library was added after this comparison: most of its magnets, ordered alloys and semimetals, every crystal of over 24 atoms, and those with Pr, Nd or a noble gas.", "properties": {"valence offset": {"bar": "missed, with a mean error in a change of 0.92 eV, against a bar of 0.35 and 1.76 for predicting no change", "least_change_taken_as_resolved": "0.95 eV"}, "conduction offset": {"bar": "missed, with a mean error in a change of 0.70 eV, against a bar of 0.35 and 1.42 for predicting no change", "least_change_taken_as_resolved": "0.95 eV"}}}, "warnings": ["Nothing tests how far the two crystals would react in time, or whether this interface could be grown. Other faces, endings or oxygen contents can give very different values."], "caution": "Some of these results are doubtful; see the notes after them.", "substrate": {"formula": "RuTe2", "space_group": "Pa-3", "lattice_lengths_A": [6.417, 6.417, 6.417], "face": "(100)", "cells_in_the_ending": 1, "outer_planes_before_relaxing": "Te₂, Ru₂ at 0.8 Å, Te₂ at 1.6 Å", "on_the_relaxed_bare_face": "each element's outermost atom lies at a depth of 0.0 Å for Te and 0.9 Å for Ru", "hse06_gap_eV": 0.7, "r2scan_rvv10_gap_without_spin_orbit_coupling_eV": 0.26, "spin_orbit_coupling_included": true, "bare_ionisation_energy_eV": 5.64, "bare_electron_affinity_eV": 4.94}, "film": {"formula": "Ag2SiS3", "space_group": "P2_1/c", "lattice_lengths_A": [6.587, 6.612, 13.043], "face": "(001)", "cells_in_the_ending": 1, "outer_planes_before_relaxing": "Ag, S₂ at 1.2 Å, Ag at 1.7 Å, Si₂S at 2.8 Å (the cut goes through a plane of Ag₂, and leaves it partly filled, with Ag)", "on_the_relaxed_bare_face": "each element's outermost atom lies at a depth of 0.0 Å for Ag, 0.2 Å for S and 2.1 Å for Si", "note": "The lattice lengths are the unstrained crystal's, and the bare levels the strained film's.", "hse06_gap_eV": 2.51, "r2scan_rvv10_gap_without_spin_orbit_coupling_eV": 1.82, "spin_orbit_coupling_included": true, "bare_ionisation_energy_eV": 6.05, "bare_electron_affinity_eV": 3.54}, "fit": "1 cell of Ag₂SiS₃(001) on 1 of RuTe₂(100), with [100] along [010], in 41.2 Å² and 90 atoms; the film is strained by −2.6% and −2.9% in the plane and +3.8% along its normal", "values": {"valence_offset_eV": -0.23, "conduction_offset_eV": 1.58, "work_of_separation_J_per_m2": 0.75, "shortest_distance_across_A": 2.82, "interface_dipole_eV": 0.18, "alignment": "straddling (type I), with the lower conduction edge in RuTe₂ and the higher valence edge in RuTe₂"}, "standard_errors": {"interface_dipole_eV": 0.01}, "definitions": {"valence_offset_eV": "The film's valence edge less the substrate's.", "conduction_offset_eV": "The film's conduction edge less the substrate's.", "work_of_separation_J_per_m2": "The energy to part the interface into two relaxed slabs, with the film still strained.", "shortest_distance_across_A": "The shortest distance between an atom of the substrate and one of the film.", "interface_dipole_eV": "How far joining raises the film's levels against the substrate's, from where a common vacuum level puts them.", "standard_errors": "Rough allowances for tied endings, a field in a slab, charge in r²SCAN's bands or a semimetal's gap on the k-mesh. They aren't statistical, and leave out the method's own error."}, "search": ["the learned potential PET-MAD, with D3's dispersion, relaxed 64 placings of 2 pairs of endings, and has a work of separation of 0.73 J/m² for this one", "RuTe₂ ends, before relaxing and in one cell of its face, in Te₂, Ru₂ at 0.8 Å, Te₂ at 1.6 Å", "Ag₂SiS₃ ends, before relaxing and in one cell of its face, in Ag, S₂ at 1.2 Å, Ag at 1.7 Å, Si₂S at 2.8 Å (the cut goes through a plane of Ag₂, and leaves it partly filled, with Ag)"], "other_endings": ["in the same DFT with Ag₂SiS₃ ending in Ag, S₂ at 1.1 Å, Ag at 1.6 Å, Si₂S at 2.8 Å (the cut goes through a plane of Ag₂, and leaves it partly filled, with Ag), which ranks 0.00 J/m² behind: valence offset −0.23 eV, conduction offset +1.58 eV, dipole +0.20 eV and work of separation 0.75 J/m², with a bare ionisation energy of 6.07 eV for Ag₂SiS₃ and Ag–Te nearest across (its joined cell's furthest atom, of Ag, moved 0.43 Å)", "another pair of endings ties with the first, in this ranking or in the potential's alone, so its values could have come first"], "bonding": "shortest distance across 2.82 Å (Ag–Te, the film's atom first); contacts within 1.17 times their covalent radii and 0.7 Å of both atoms' shortest: Ag–Te 7.3 per nm² at 2.82–3.05 Å, Ag–Ru 4.9 per nm² at 3.05–3.37 Å", "structure": {"cell_A": [[6.417, 0.0, 0.0], [0.0, 6.417, 0.0], [0.0, 0.0, 60.48]], "symbols": "Te Te Ru Ru Te Te Te Te Ru Ru Te Te Te Te Ru Ru Te Te Te Te Ru Ru Te Te Te Te Ru Ru Te Te Te Te Ru Ru Te Te Te Te Ru Ru Te Te Ag S S Ag S Si Si S Ag S S Ag Ag S S Ag S Si Si S Ag S S Ag Ag S S Ag S Si Si S Ag S S Ag Ag S S Ag S Si Si S Ag S S Ag", "substrate_atoms": 42, "positions_from_the_learned_potential_A": [[4.05, 5.57, 7.85], [5.56, 2.36, 7.86], [6.34, 0.07, 8.82], [3.27, 3.27, 8.82], [2.39, 0.84, 9.41], [0.81, 4.05, 9.4], [4.04, 4.05, 11.09], [5.58, 0.84, 11.09], [6.41, 3.21, 11.88], [3.21, 6.41, 11.88], [2.39, 2.39, 12.69], [0.81, 5.6, 12.69], [4.02, 5.6, 14.27], [5.6, 2.39, 14.27], [0.0, 0.0, 15.09], [3.21, 3.21, 15.09], [2.39, 0.81, 15.9], [0.81, 4.02, 15.9], [4.02, 4.02, 17.48], [5.6, 0.81, 17.48], [0.0, 3.21, 18.3], [3.21, 0.0, 18.3], [2.39, 2.39, 19.11], [0.81, 5.6, 19.11], [4.02, 5.6, 20.69], [5.6, 2.39, 20.69], [0.0, 0.0, 21.5], [3.21, 3.21, 21.5], [2.39, 0.81, 22.32], [0.81, 4.02, 22.32], [4.02, 4.04, 23.9], [5.59, 0.82, 23.89], [6.42, 3.22, 24.7], [3.2, 0.0, 24.72], [2.39, 2.4, 25.54], [0.82, 5.6, 25.51], [4.01, 5.56, 27.15], [5.59, 2.35, 27.08], [0.03, 6.35, 27.82], [3.14, 3.13, 27.9], [2.36, 0.79, 28.7], [0.78, 4.01, 28.68], [0.6, 5.46, 52.63], [2.27, 0.72, 52.49], [5.51, 3.58, 52.32], [1.39, 2.86, 51.59], [5.14, 0.27, 50.79], [2.99, 0.14, 50.61], [4.98, 4.53, 50.53], [2.85, 4.43, 50.22], [0.0, 1.61, 49.15], [2.42, 1.11, 48.83], [5.95, 4.01, 48.74], [4.08, 2.58, 47.57], [0.95, 5.8, 47.52], [5.48, 0.78, 46.34], [2.6, 4.29, 46.32], [4.98, 4.81, 45.84], [2.16, 1.19, 44.87], [0.01, 1.34, 44.56], [2.05, 3.33, 44.54], [6.32, 3.48, 44.23], [3.49, 6.27, 43.27], [5.88, 0.38, 42.79], [3.0, 3.88, 42.76], [1.11, 5.28, 41.59], [4.4, 2.09, 41.54], [2.51, 0.68, 40.36], [6.05, 3.58, 40.32], [2.02, 3.05, 39.84], [5.62, 0.26, 38.89], [3.48, 0.14, 38.58], [5.47, 4.53, 38.55], [3.34, 4.41, 38.24], [0.52, 1.62, 37.29], [2.9, 1.09, 36.81], [0.03, 4.0, 36.77], [4.56, 2.58, 35.6], [1.42, 5.8, 35.55], [5.93, 0.78, 34.41], [3.11, 4.31, 34.22], [5.54, 4.78, 33.95], [2.63, 1.16, 32.89], [0.48, 1.3, 32.64], [2.55, 3.29, 32.48], [0.39, 3.44, 32.28], [3.7, 6.35, 31.0], [6.23, 0.17, 30.99], [3.49, 3.88, 30.68], [5.24, 2.26, 30.0]], "relaxed_positions_A": [[4.05, 5.57, 7.85], [5.56, 2.36, 7.86], [6.34, 0.07, 8.82], [3.27, 3.27, 8.82], [2.39, 0.84, 9.41], [0.81, 4.05, 9.4], [4.04, 4.05, 11.09], [5.58, 0.84, 11.09], [6.41, 3.21, 11.88], [3.21, 6.41, 11.88], [2.39, 2.39, 12.69], [0.81, 5.6, 12.69], [4.02, 5.6, 14.27], [5.6, 2.39, 14.27], [0.0, 0.0, 15.09], [3.21, 3.21, 15.09], [2.39, 0.81, 15.9], [0.81, 4.02, 15.9], [4.02, 4.02, 17.48], [5.6, 0.81, 17.48], [0.0, 3.21, 18.3], [3.21, 0.0, 18.3], [2.39, 2.39, 19.11], [0.81, 5.6, 19.11], [4.02, 5.6, 20.69], [5.6, 2.39, 20.69], [0.0, 0.0, 21.5], [3.21, 3.21, 21.5], [2.39, 0.81, 22.32], [0.81, 4.02, 22.32], [4.02, 4.03, 23.9], [5.6, 0.82, 23.9], [6.42, 3.22, 24.7], [3.21, -0.0, 24.73], [2.4, 2.39, 25.54], [0.81, 5.6, 25.53], [4.02, 5.57, 27.16], [5.6, 2.37, 27.1], [0.04, 6.37, 27.83], [3.15, 3.15, 27.88], [2.37, 0.82, 28.7], [0.8, 4.04, 28.7], [0.58, 5.46, 52.65], [2.25, 0.73, 52.51], [5.49, 3.59, 52.34], [1.37, 2.86, 51.6], [5.12, 0.28, 50.81], [2.97, 0.15, 50.63], [4.96, 4.54, 50.55], [2.83, 4.43, 50.24], [-0.02, 1.62, 49.17], [2.39, 1.11, 48.85], [5.93, 4.01, 48.76], [4.06, 2.58, 47.59], [0.92, 5.81, 47.54], [5.45, 0.79, 46.35], [2.58, 4.29, 46.34], [4.96, 4.81, 45.86], [2.13, 1.19, 44.89], [-0.01, 1.35, 44.58], [2.03, 3.33, 44.56], [6.3, 3.48, 44.25], [3.47, 6.27, 43.29], [5.85, 0.38, 42.81], [2.98, 3.89, 42.78], [1.09, 5.29, 41.61], [4.37, 2.09, 41.56], [2.49, 0.68, 40.38], [6.03, 3.59, 40.34], [2.0, 3.05, 39.86], [5.59, 0.26, 38.91], [3.46, 0.14, 38.6], [5.45, 4.54, 38.57], [3.31, 4.42, 38.26], [0.49, 1.63, 37.31], [2.88, 1.09, 36.83], [0.0, 4.0, 36.79], [4.54, 2.58, 35.62], [1.4, 5.81, 35.57], [5.91, 0.77, 34.44], [3.07, 4.3, 34.3], [5.48, 4.8, 33.88], [2.61, 1.16, 32.96], [0.45, 1.29, 32.65], [2.54, 3.29, 32.54], [0.38, 3.43, 32.31], [3.67, 6.36, 31.05], [6.23, 0.19, 30.97], [3.51, 3.89, 30.76], [5.15, 2.2, 29.98]], "largest_force_eV_per_A": 0.038}, "notes_on_the_results": {"warnings": ["Ag₂SiS₃'s bare levels, and so the dipole, are those of its partly filled plane, and may be far from a real surface's. So may the line-up, where the crystals hardly bond."]}, "run_times": ["structure search with the learned potential PET-MAD and D3 (90 atoms): 250 s on 16 vCPUs (AMD EPYC).", "r²SCAN+rVV10 potentials and edges of a bulk crystal in our DFT code, 2 runs (12 to 24 atoms): 9 to 13 s each on 16 vCPUs (AMD EPYC).", "HSE06 band edges of a bulk crystal in our DFT code (12 atoms): 16 s on 16 vCPUs (Intel Xeon).", "HSE06 band edges of a bulk crystal in our DFT code (24 atoms): 30 s on 60 vCPUs (AMD EPYC).", "r²SCAN+rVV10 relaxation of a slab in our DFT code, 5 runs (42 to 90 atoms): 75 to 694 s each on 16 vCPUs (Intel Xeon).", "r²SCAN+rVV10 single point of a slab in our DFT code, 5 runs (42 to 90 atoms): 30 to 204 s each on 16 vCPUs (Intel Xeon)."]}